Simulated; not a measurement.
{"material": "Pm-3m RuAl(110) on F-43m AlAs(110)", "family": "metals on semiconductors and insulators", "design": {"substrate": "AlAs", "film": "RuAl", "fit": 1}, "method": "One abrupt interface between two stoichiometric slabs in vacuum, at 0 K, with the film strained to the substrate. Indices are on the axes of each space group's standard setting. Each crystal was relaxed beforehand in r²SCAN+rVV10 in VASP. The learned potential PET-MAD ranked its faces and endings, and with D3 chose the arrangement, and but for magnetic metals and some other magnets set the film's thinning and inner displacements and each slab's far face, which DFT holds as they are. r²SCAN+rVV10 in our DFT code (PAW, 480 eV, dipole correction) relaxed up to 6 Å on each side of the interface, and the same atoms of each slab alone, for up to three pairs of endings. The values are those of the pair with the highest work of separation less the cost of its two cuts, which is the potential's less what the bare slabs gain in DFT. Band edges are those of the unstrained bulk crystals in HSE06, plus any spin–orbit shift from r²SCAN in VASP, lined up by the atoms' potentials in each slab's middle, and followed to the interface along any field there.", "check_against_measurements": {"summary": "The barriers were compared with published measurements on 249 pairs, whatever face was measured and with a pair's two barriers related by its measured gap, and were 0.45 eV off for electrons and 0.53 for holes (root mean square), with the largest misses on wide gaps. Their differences between two substrates under one metal beat predicting none, though for electrons only narrowly without the gaps of over 5 eV, but those between two metals on one substrate didn't: they were 0.44 eV off against 0.38, though 70% of those measured at 0.2 eV or more had the right sign. The works were compared with those of 62 pairs, mostly from liquid drops on ceramics or glass and then raised by 28% (the median by which the solid metals' calculated surface energies exceed their liquids' measured surface tensions), and were 0.76 J/m² too high on average, most of all on nitrides, SiC and diamond, and their differences were worse than predicting none (1.04 against 0.54 J/m²). The dipole is unchecked. Where two metals' barriers were calculated to differ by 0.65 eV or more, the measured difference was typically a third of that, so a ranking of metals is the calculation's, and may not hold in real contacts. The 25 electron barriers that were calculated at 0.6 eV or less, with 1.5 eV or more for holes, were 0.5 eV too low on average. About a fifth of the library was added after this comparison: most of its magnets, ordered alloys and semimetals, every crystal of over 24 atoms, and those with Pr, Nd or a noble gas. Eleven electron barriers with those metals, seven of them Cr's, were then 0.77 eV off, or 0.43 without Cr on BN, which was 2.2 eV too low. Three more were stopped unfinished.", "properties": {"electron barrier": {"bar": "missed, with an error in a change of substrate of 0.63 eV, against a bar of 0.40 and 1.31 for predicting no change", "least_change_taken_as_resolved": "0.65 eV"}, "hole barrier": {"bar": "missed, with an error in a change of substrate of 0.80 eV, against a bar of 0.40 and 1.71 for predicting no change", "least_change_taken_as_resolved": "0.8 eV"}}, "failed": {"a barrier's change between two metals on one substrate": "an error of 0.44 eV, against a bar of 0.40 and 0.38 for predicting no change", "work of separation": "an error in a change of 1.04 J/m², against a bar of 0.45 and 0.54 for predicting no change"}}, "known_limit": "Against measurements of liquid metals on crystals with a gap, this method's works of separation did worse than predicting no change. They are those of ideal, clean faces, and can be many times the measured ones, above all on diamond, SiC and nitrides. Our DFT code often warns that a k-mesh, which is shifted off Γ, lacks the crystal's symmetry. For 107 bulk crystals with that warning, the HSE06 gaps were within 0.1 eV of VASP's. Its effect on the slabs is untested.", "warnings": ["Nothing tests how far the two crystals would react in time, or whether this interface could be grown. Other faces, endings or oxygen contents can give very different values."], "caution": "Some of these results are doubtful; see the notes after them.", "substrate": {"formula": "AlAs", "space_group": "F-43m", "lattice_lengths_A": [5.667, 5.667, 5.667], "face": "(110)", "cells_in_the_ending": 1, "outer_planes_before_relaxing": "AlAs, AlAs at 2.0 Å", "on_the_relaxed_bare_face": "each element's outermost atom lies at a depth of 0.0 Å for As and 0.7 Å for Al", "hse06_gap_eV": 1.98, "r2scan_rvv10_gap_without_spin_orbit_coupling_eV": 1.76, "spin_orbit_coupling_included": true, "bare_ionisation_energy_eV": 5.74, "bare_electron_affinity_eV": 3.76}, "film": {"formula": "RuAl", "space_group": "Pm-3m", "lattice_lengths_A": [2.979, 2.979, 2.979], "face": "(110)", "cells_in_the_ending": 1, "outer_planes_before_relaxing": "RuAl, RuAl at 2.1 Å", "on_the_relaxed_bare_face": "each element's outermost atom lies at a depth of 0.0 Å for Ru and 0.0 Å for Al", "note": "The lattice lengths are the unstrained crystal's, and the bare levels the strained film's.", "bare_work_function_eV": 4.84}, "fit": "11 cells of RuAl(110) on 6 of AlAs(110), with [1-13] along [1-1-1], in 136.3 Å² and 240 atoms; the film is strained by −0.6% and −0.6% in the plane and +0.6% along its normal", "values": {"electron_barrier_eV": 0.79, "hole_barrier_eV": 1.19, "work_of_separation_J_per_m2": 2.32, "shortest_distance_across_A": 2.37, "interface_dipole_eV": 0.29}, "standard_errors": {}, "definitions": {"electron_barrier_eV": "The substrate's conduction edge less the Fermi level.", "hole_barrier_eV": "The Fermi level less the substrate's valence edge.", "work_of_separation_J_per_m2": "The energy to part the interface into two relaxed slabs, with the film still strained.", "shortest_distance_across_A": "The shortest distance between an atom of the substrate and one of the film.", "interface_dipole_eV": "How far joining raises the film's levels against the substrate's, from where a common vacuum level puts them."}, "search": ["the learned potential PET-MAD, with D3's dispersion, relaxed 32 placings, and has a work of separation of 2.35 J/m² for this one", "AlAs ends, before relaxing and in one cell of its face, in AlAs, AlAs at 2.0 Å", "RuAl ends, before relaxing and in one cell of its face, in RuAl, RuAl at 2.1 Å"], "other_endings": [], "bonding": "shortest distance across 2.37 Å (Ru–As, the film's atom first); contacts within 1.17 times their covalent radii and 0.7 Å of both atoms' shortest: Ru–As 8.1 per nm² at 2.37–2.71 Å, Ru–Al 8.8 per nm² at 2.37–3.12 Å, Al–As 3.7 per nm² at 2.49–2.72 Å, Al–Al 5.1 per nm² at 2.61–2.79 Å", "structure": {"cell_A": [[8.015, 5.667, 0.0], [-8.015, 11.334, 0.0], [0.0, 0.0, 43.2]], "symbols": "Al As Al As Al As Al As Al As Al As Al As Al As Al As Al As Al As Al As Al As Al As Al As Al As Al As Al As Al As Al As Al As Al As Al As Al As Al As Al As Al As Al As Al As Al As Al As Al As Al As Al As Al As Al As Al As Al As Al As Al As Al As Al As Al As Al As Al As Al As Al As Al As Al As Al As Al As Al As Al As Al As Ru Al Ru Al Ru Al Ru Al Ru Al Ru Al Ru Al Ru Al Ru Al Ru Al Ru Al Ru Al Ru Al Ru Al Ru Al Ru Al Ru Al Ru Al Ru Al Ru Al Ru Al Ru Al Ru Al Ru Al Ru Al Ru Al Ru Al Ru Al Ru Al Ru Al Ru Al Ru Al Ru Al Ru Al Ru Al Ru Al Ru Al Ru Al Ru Al Ru Al Ru Al Ru Al Ru Al Ru Al Ru Al Ru Al Ru Al Ru Al Ru Al Ru Al Ru Al Ru Al Ru Al Ru Al Ru Al Ru Al Ru Al Ru Al Ru Al Ru Al Ru Al Ru Al Ru Al Ru Al Ru Al Ru Al", "substrate_atoms": 108, "positions_from_the_learned_potential_A": [[4.0, 10.91, 7.83], [-2.01, 9.75, 7.15], [-2.0, 8.52, 9.27], [-4.01, 7.09, 9.39], [4.01, 11.32, 11.39], [-2.0, 9.89, 11.35], [-2.0, 8.5, 13.37], [-4.01, 7.08, 13.37], [-4.01, 5.67, 15.38], [-2.0, 9.92, 15.38], [-2.0, 8.5, 17.38], [-4.01, 7.08, 17.38], [3.99, 11.25, 19.31], [-2.0, 9.91, 19.39], [-2.01, 8.43, 21.33], [-4.09, 7.14, 21.14], [-4.19, 6.42, 23.41], [-2.52, 9.42, 23.5], [-4.01, 10.91, 7.83], [-2.01, 15.41, 7.15], [-2.0, 14.18, 9.27], [-4.01, 12.76, 9.39], [-4.01, 11.32, 11.39], [-2.0, 15.56, 11.35], [-2.0, 14.17, 13.37], [-4.01, 12.75, 13.37], [-4.01, 11.33, 15.38], [-2.0, 15.58, 15.38], [-2.0, 14.17, 17.38], [-4.01, 12.75, 17.38], [-3.99, 11.33, 19.38], [6.01, 4.35, 19.32], [-1.82, 14.26, 21.24], [-3.89, 12.88, 21.31], [-4.35, 11.89, 23.49], [-1.37, 15.35, 23.46], [-0.0, 16.57, 7.83], [2.0, 4.08, 7.15], [2.0, 2.85, 9.27], [-0.0, 1.43, 9.39], [0.0, 16.99, 11.39], [2.0, 4.22, 11.35], [2.0, 2.83, 13.37], [0.0, 1.42, 13.37], [0.0, 0.0, 15.38], [2.0, 4.25, 15.38], [2.0, 2.83, 17.38], [0.0, 1.42, 17.38], [0.01, 0.04, 19.35], [1.99, 4.33, 19.32], [2.07, 2.87, 21.23], [0.03, 1.5, 21.3], [0.84, 0.68, 23.41], [1.9, 3.79, 23.48], [-0.0, 5.24, 7.83], [2.0, 9.75, 7.15], [2.0, 8.52, 9.27], [-0.0, 7.09, 9.39], [0.0, 5.65, 11.39], [2.0, 9.89, 11.35], [2.0, 8.5, 13.37], [-0.0, 7.08, 13.37], [-0.0, 5.67, 15.38], [2.0, 9.92, 15.38], [2.0, 8.5, 17.38], [0.0, 7.08, 17.38], [-0.03, 5.72, 19.42], [2.01, 9.83, 19.45], [2.02, 8.49, 21.55], [0.01, 7.02, 21.54], [-0.24, 5.41, 23.48], [1.82, 10.08, 23.56], [-0.0, 10.91, 7.83], [-6.01, 9.75, 7.15], [-6.01, 8.52, 9.27], [-0.0, 12.76, 9.39], [0.0, 11.32, 11.39], [-6.01, 9.89, 11.35], [-6.01, 8.5, 13.37], [-0.0, 12.75, 13.37], [-0.0, 11.33, 15.38], [-6.01, 9.92, 15.38], [-6.01, 8.5, 17.38], [0.0, 12.75, 17.38], [0.02, 11.27, 19.34], [-6.04, 9.95, 19.4], [1.9, 14.12, 21.33], [-0.03, 12.6, 21.38], [-1.36, 12.42, 23.46], [-5.78, 9.67, 23.44], [4.0, 5.24, 7.83], [-2.01, 4.08, 7.15], [-2.0, 2.85, 9.27], [4.01, 7.09, 9.39], [4.01, 5.65, 11.39], [-2.0, 4.22, 11.35], [6.01, 8.5, 13.37], [4.01, 7.08, 13.37], [4.01, 5.67, 15.38], [-2.0, 4.25, 15.38], [-2.0, 2.83, 17.38], [4.01, 7.08, 17.38], [3.98, 5.72, 19.39], [-2.0, 4.23, 19.39], [5.94, 8.51, 21.42], [4.01, 6.97, 21.51], [4.37, 5.64, 23.59], [-2.49, 4.41, 23.22], [0.74, 12.66, 36.05], [1.83, 10.34, 36.02], [2.56, 11.63, 33.93], [0.01, 11.37, 33.96], [0.74, 12.66, 31.85], [1.83, 10.34, 31.84], [2.56, 11.63, 29.73], [0.0, 11.37, 29.74], [0.73, 12.65, 27.63], [1.82, 10.33, 27.62], [2.51, 11.56, 25.39], [-0.02, 11.37, 25.62], [-2.9, 14.72, 36.05], [-1.81, 12.4, 36.02], [-1.08, 13.69, 33.93], [-3.63, 13.43, 33.96], [-2.9, 14.72, 31.85], [-1.81, 12.4, 31.84], [-1.09, 13.69, 29.73], [-3.63, 13.42, 29.75], [-2.92, 14.73, 27.66], [-1.82, 12.4, 27.6], [-1.1, 13.73, 25.44], [-3.61, 13.48, 25.61], [2.93, 8.02, 36.05], [4.02, 5.7, 36.02], [4.75, 6.99, 33.93], [2.2, 6.73, 33.96], [2.93, 8.02, 31.85], [4.02, 5.7, 31.84], [4.75, 6.99, 29.74], [2.2, 6.74, 29.76], [2.93, 8.03, 27.64], [4.02, 5.72, 27.64], [4.77, 7.05, 25.57], [2.23, 6.72, 25.56], [-0.72, 10.08, 36.05], [0.38, 7.76, 36.02], [1.1, 9.05, 33.93], [-1.45, 8.79, 33.96], [-0.72, 10.08, 31.85], [0.37, 7.76, 31.84], [1.1, 9.07, 29.75], [-1.45, 8.8, 29.75], [-0.74, 10.08, 27.62], [0.38, 7.77, 27.74], [1.12, 8.98, 25.5], [-1.41, 8.77, 25.61], [-4.36, 12.14, 36.05], [-3.27, 9.82, 36.02], [-2.54, 11.11, 33.93], [-5.09, 10.85, 33.96], [-4.36, 12.14, 31.85], [-3.27, 9.82, 31.84], [-2.55, 11.11, 29.72], [-5.09, 10.85, 29.72], [-4.36, 12.14, 27.61], [-3.29, 9.82, 27.54], [-2.57, 11.15, 25.19], [-5.13, 10.85, 25.7], [1.47, 5.44, 36.05], [2.56, 3.13, 36.02], [3.29, 4.41, 33.93], [0.74, 4.15, 33.96], [1.47, 5.44, 31.85], [2.56, 3.12, 31.84], [3.29, 4.41, 29.74], [0.75, 4.15, 29.75], [1.49, 5.45, 27.67], [2.56, 3.12, 27.61], [3.28, 4.43, 25.43], [0.72, 4.17, 25.68], [-2.17, 7.51, 36.05], [-1.08, 5.19, 36.02], [-0.35, 6.47, 33.93], [-2.9, 6.22, 33.96], [-2.17, 7.5, 31.85], [-1.08, 5.18, 31.84], [-0.36, 6.47, 29.75], [-2.91, 6.22, 29.75], [-2.2, 7.52, 27.64], [-1.09, 5.18, 27.68], [-0.29, 6.51, 25.65], [-2.86, 6.21, 25.66], [-5.82, 9.57, 36.05], [-4.72, 7.25, 36.02], [-4.0, 8.53, 33.93], [1.47, 13.94, 33.96], [-5.82, 9.56, 31.85], [-4.73, 7.25, 31.84], [-4.01, 8.54, 29.72], [1.46, 13.94, 29.74], [-5.84, 9.53, 27.6], [-4.74, 7.24, 27.58], [-4.04, 8.5, 25.16], [1.43, 13.85, 25.54], [0.01, 2.87, 36.05], [-6.91, 11.88, 36.02], [1.83, 1.84, 33.93], [-0.72, 1.58, 33.96], [0.01, 2.87, 31.85], [-6.91, 11.88, 31.84], [1.84, 1.83, 29.73], [-0.71, 1.58, 29.75], [0.04, 2.85, 27.65], [-6.9, 11.87, 27.55], [1.9, 1.88, 25.22], [-0.69, 1.58, 25.58], [4.39, 10.6, 36.05], [5.48, 8.28, 36.02], [-1.81, 3.9, 33.93], [3.65, 9.31, 33.96], [4.38, 10.59, 31.85], [5.47, 8.28, 31.84], [-1.81, 3.9, 29.75], [3.65, 9.31, 29.75], [4.36, 10.6, 27.64], [5.5, 8.3, 27.68], [-1.79, 3.89, 25.51], [3.7, 9.31, 25.56], [6.57, 5.96, 36.05], [-0.35, 14.98, 36.02], [0.38, 16.26, 33.93], [5.84, 4.67, 33.96], [6.57, 5.96, 31.85], [-0.35, 14.97, 31.84], [0.38, 16.26, 29.72], [5.85, 4.68, 29.75], [6.6, 5.97, 27.63], [-0.36, 14.98, 27.61], [0.35, 16.17, 25.2], [5.79, 4.72, 25.69]], "relaxed_positions_A": [[4.0, 10.91, 7.83], [-2.01, 9.75, 7.15], [-2.0, 8.52, 9.27], [-4.01, 7.09, 9.39], [4.01, 11.32, 11.39], [-2.0, 9.89, 11.35], [-2.0, 8.5, 13.37], [-4.01, 7.08, 13.37], [-4.01, 5.67, 15.38], [-2.0, 9.92, 15.38], [-2.0, 8.5, 17.38], [-4.01, 7.08, 17.38], [3.99, 11.25, 19.32], [-2.0, 9.91, 19.38], [-2.01, 8.42, 21.32], [-4.1, 7.16, 21.15], [-4.18, 6.41, 23.41], [-2.53, 9.44, 23.5], [-4.01, 10.91, 7.83], [-2.01, 15.41, 7.15], [-2.0, 14.18, 9.27], [-4.01, 12.76, 9.39], [-4.01, 11.32, 11.39], [-2.0, 15.56, 11.35], [-2.0, 14.17, 13.37], [-4.01, 12.75, 13.37], [-4.01, 11.33, 15.38], [-2.0, 15.58, 15.38], [-2.0, 14.17, 17.38], [-4.01, 12.75, 17.38], [-3.99, 11.34, 19.4], [6.02, 4.34, 19.32], [-1.81, 14.26, 21.25], [-3.9, 12.9, 21.31], [-4.35, 11.88, 23.49], [-1.39, 15.35, 23.48], [-0.0, 16.57, 7.83], [2.0, 4.08, 7.15], [2.0, 2.85, 9.27], [-0.0, 1.43, 9.39], [0.0, 16.99, 11.39], [2.0, 4.22, 11.35], [2.0, 2.83, 13.37], [0.0, 1.42, 13.37], [0.0, 0.0, 15.38], [2.0, 4.25, 15.38], [2.0, 2.83, 17.38], [0.0, 1.42, 17.38], [0.01, 0.04, 19.36], [1.99, 4.33, 19.31], [2.06, 2.89, 21.24], [0.02, 1.51, 21.31], [0.82, 0.66, 23.42], [1.88, 3.8, 23.5], [-0.0, 5.24, 7.83], [2.0, 9.75, 7.15], [2.0, 8.52, 9.27], [-0.0, 7.09, 9.39], [0.0, 5.65, 11.39], [2.0, 9.89, 11.35], [2.0, 8.5, 13.37], [0.0, 7.08, 13.37], [0.0, 5.67, 15.38], [2.0, 9.92, 15.38], [2.0, 8.5, 17.38], [0.0, 7.08, 17.38], [-0.02, 5.72, 19.42], [2.01, 9.83, 19.44], [2.04, 8.5, 21.56], [0.03, 7.05, 21.5], [-0.23, 5.48, 23.48], [1.79, 10.08, 23.55], [-0.0, 10.91, 7.83], [-6.01, 9.75, 7.15], [-6.01, 8.52, 9.27], [-0.0, 12.76, 9.39], [0.0, 11.32, 11.39], [-6.01, 9.89, 11.35], [-6.01, 8.5, 13.37], [0.0, 12.75, 13.37], [0.0, 11.33, 15.38], [-6.01, 9.92, 15.38], [-6.01, 8.5, 17.38], [0.0, 12.75, 17.38], [0.01, 11.26, 19.35], [-6.04, 9.95, 19.39], [1.88, 14.13, 21.34], [-0.04, 12.59, 21.4], [-1.32, 12.38, 23.51], [-5.76, 9.66, 23.47], [4.0, 5.24, 7.83], [-2.01, 4.08, 7.15], [-2.0, 2.85, 9.27], [4.01, 7.09, 9.39], [4.01, 5.65, 11.39], [-2.0, 4.22, 11.35], [6.01, 8.5, 13.37], [4.01, 7.08, 13.37], [4.01, 5.67, 15.38], [-2.0, 4.25, 15.38], [-2.0, 2.83, 17.38], [4.01, 7.08, 17.38], [3.99, 5.72, 19.41], [-2.0, 4.23, 19.39], [5.92, 8.51, 21.44], [4.01, 6.96, 21.53], [4.4, 5.64, 23.62], [-2.45, 4.47, 23.19], [0.74, 12.65, 36.09], [1.83, 10.33, 36.06], [2.56, 11.62, 33.98], [0.01, 11.36, 34.01], [0.74, 12.65, 31.9], [1.83, 10.33, 31.88], [2.56, 11.62, 29.76], [-0.0, 11.37, 29.77], [0.73, 12.64, 27.67], [1.8, 10.31, 27.63], [2.5, 11.54, 25.39], [-0.02, 11.35, 25.67], [-2.91, 14.71, 36.09], [-1.81, 12.39, 36.06], [-1.09, 13.68, 33.98], [-3.64, 13.42, 34.01], [-2.91, 14.71, 31.9], [-1.82, 12.39, 31.88], [-1.09, 13.68, 29.77], [-3.64, 13.41, 29.78], [-2.92, 14.73, 27.69], [-1.82, 12.41, 27.62], [-1.06, 13.71, 25.45], [-3.58, 13.47, 25.65], [2.92, 8.01, 36.09], [4.01, 5.7, 36.06], [4.74, 6.98, 33.98], [2.19, 6.72, 34.01], [2.92, 8.01, 31.9], [4.01, 5.69, 31.88], [4.74, 6.97, 29.78], [2.19, 6.73, 29.78], [2.91, 8.02, 27.67], [4.03, 5.72, 27.64], [4.84, 7.13, 25.55], [2.29, 6.71, 25.56], [-0.72, 10.07, 36.09], [0.37, 7.76, 36.06], [1.1, 9.04, 33.98], [-1.45, 8.78, 34.01], [-0.72, 10.07, 31.9], [0.37, 7.75, 31.88], [1.11, 9.07, 29.8], [-1.45, 8.78, 29.78], [-0.76, 10.08, 27.65], [0.38, 7.78, 27.8], [1.06, 8.92, 25.48], [-1.46, 8.77, 25.64], [-4.36, 12.14, 36.09], [-3.27, 9.82, 36.06], [-2.54, 11.1, 33.98], [-5.09, 10.85, 34.01], [-4.36, 12.13, 31.9], [-3.27, 9.81, 31.88], [-2.54, 11.09, 29.75], [-5.09, 10.84, 29.76], [-4.35, 12.14, 27.64], [-3.29, 9.81, 27.59], [-2.59, 11.13, 25.23], [-5.12, 10.84, 25.75], [1.47, 5.44, 36.09], [2.56, 3.12, 36.06], [3.29, 4.41, 33.98], [0.73, 4.15, 34.01], [1.46, 5.44, 31.9], [2.56, 3.12, 31.88], [3.28, 4.41, 29.77], [0.74, 4.15, 29.78], [1.48, 5.45, 27.68], [2.57, 3.12, 27.63], [3.28, 4.4, 25.43], [0.67, 4.18, 25.7], [-2.18, 7.5, 36.09], [-1.09, 5.18, 36.06], [-0.36, 6.47, 33.98], [-2.91, 6.21, 34.01], [-2.18, 7.5, 31.9], [-1.09, 5.18, 31.88], [-0.37, 6.46, 29.79], [-2.91, 6.2, 29.77], [-2.21, 7.5, 27.65], [-1.1, 5.15, 27.69], [-0.25, 6.55, 25.68], [-2.84, 6.17, 25.69], [-5.82, 9.56, 36.09], [-4.73, 7.24, 36.06], [-4.0, 8.53, 33.98], [1.46, 13.94, 34.01], [-5.82, 9.56, 31.9], [-4.73, 7.24, 31.88], [-4.01, 8.52, 29.74], [1.46, 13.94, 29.78], [-5.84, 9.52, 27.62], [-4.74, 7.22, 27.6], [-4.04, 8.49, 25.2], [1.45, 13.84, 25.6], [0.01, 2.86, 36.09], [-6.91, 11.88, 36.06], [1.83, 1.83, 33.98], [-0.72, 1.57, 34.01], [0.01, 2.86, 31.9], [-6.92, 11.88, 31.88], [1.83, 1.82, 29.75], [-0.72, 1.57, 29.78], [0.05, 2.84, 27.67], [-6.89, 11.86, 27.58], [1.93, 1.87, 25.22], [-0.63, 1.54, 25.61], [4.38, 10.59, 36.09], [5.47, 8.27, 36.06], [-1.82, 3.89, 33.98], [3.65, 9.3, 34.01], [4.38, 10.59, 31.9], [5.47, 8.27, 31.88], [-1.81, 3.89, 29.8], [3.65, 9.29, 29.78], [4.35, 10.58, 27.67], [5.49, 8.27, 27.76], [-1.87, 3.79, 25.52], [3.61, 9.32, 25.61], [6.57, 5.95, 36.09], [-0.36, 14.97, 36.06], [0.37, 16.25, 33.98], [5.83, 4.66, 34.01], [6.56, 5.95, 31.9], [-0.36, 14.97, 31.88], [0.38, 16.26, 29.75], [5.85, 4.67, 29.78], [6.61, 5.95, 27.66], [-0.36, 14.96, 27.64], [0.38, 16.15, 25.23], [5.78, 4.73, 25.72]], "largest_force_eV_per_A": 0.045}, "notes_on_the_results": {"warnings": ["The joined cell has rearranged, moving an atom of Al in AlAs by 1.7 Å, and another search could end elsewhere."]}, "run_times": ["structure search with the learned potential PET-MAD and D3 (240 atoms): 476 s on 16 vCPUs (AMD EPYC).", "r²SCAN+rVV10 potentials and edges of a bulk crystal in our DFT code (2 atoms): 4 s on 16 vCPUs (AMD EPYC).", "HSE06 band edges of a bulk crystal in our DFT code (2 atoms): 6 s on 16 vCPUs (AMD EPYC).", "r²SCAN+rVV10 relaxation of a slab in our DFT code, 3 runs (108 to 240 atoms): 102 to 1,690 s each on 16 vCPUs (AMD EPYC, Intel Xeon).", "r²SCAN+rVV10 single point of a slab in our DFT code, 3 runs (108 to 240 atoms): 227 to 1,394 s each on 16 vCPUs (Intel Xeon)."]}